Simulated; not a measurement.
{"series": "Pairs of a vacancy of O with a defect on a site of Hf in zircon-type HfSiO4, at the charge -1", "what_changes": "the partner", "about": "These values are gathered from the members' own records, and the series may have further members that aren't given here. A pair of members is compared in the methods that have both. The methods disagree on it if two put it in opposite orders, each by more than any stated margin, and it's otherwise too close to tell if one is within that margin. Signs are counted likewise. A percentage is null where the mean size is within the margin. Agreement between methods doesn't show that they're right.", "quantities": [{"quantity": "the relaxation volume with the Fermi level tied to the valence band's edge, in Å³", "methods_and_checks": ["Plane-wave PAW DFT, from supercells' stresses, with each method on its own lattice. Against measurements, and as a share of their mean size, HSE06 missed the volumes of 12 dopants in Si, Ge, GaAs and diamond by 20% on average, the pressure shifts of 16 levels in Si, Ge, GaAs and InP by 19%, and the traceless dipoles of 6 defects in Si and diamond by 26%, with every clear sign right. Most of those levels' shifts are largely the band's own. No other host was checked, and so no oxide or nitride."], "members": [{"member": "La on a site of Hf", "HSE06": 12.4, "DD-r²SCAN": 12.4, "r²SCAN": 12.5}, {"member": "Si on a site of Hf", "HSE06": -0.4, "DD-r²SCAN": -0.6, "r²SCAN": -0.8}, {"member": "Y on a site of Hf", "HSE06": 4.7, "DD-r²SCAN": 4.7, "r²SCAN": 4.8}], "agreement": {"margin": 0.7, "all methods": {"on_each_member's_sign": {"agree": 2, "disagree": 0, "too_close_to_tell": 1}, "on_each_pair's_order": {"agree": 3, "disagree": 0}}, "DD-r²SCAN against HSE06": {"on_each_member's_sign": {"agree": 2, "disagree": 0, "too_close_to_tell": 1}, "on_each_pair's_order": {"agree": 3, "disagree": 0}, "mean_difference": -0.0667, "mean_absolute_difference_as_percent_of_the_mean_size": 1.1, "mean_absolute_difference_in_changes_between_members_as_percent_of_their_mean_size": 1.6}, "r²SCAN against HSE06": {"on_each_member's_sign": {"agree": 2, "disagree": 0, "too_close_to_tell": 1}, "on_each_pair's_order": {"agree": 3, "disagree": 0}, "mean_difference": -0.0667, "mean_absolute_difference_as_percent_of_the_mean_size": 3.4, "mean_absolute_difference_in_changes_between_members_as_percent_of_their_mean_size": 3.9}}}]}